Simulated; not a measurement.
{"subject": "Diffusion of O along the Σ3 (111)[1-10] symmetric tilt boundary of Al (fcc)", "series": ["Solutes and the host's own atoms diffusing along the Σ3 (111)[1-10] symmetric tilt boundary of Al (fcc), in which the moving element changes", "Diffusion of O along grain boundaries of Al (fcc), in which the boundary changes", "Diffusion of O along the Σ3 (111)[1-10] symmetric tilt boundary of metals, in which the host changes"], "method": "Plane-wave PAW r²SCAN, at a cutoff of 540 eV, with no spin–orbit coupling, zero-point energy, tunnelling or entropy. The periodic cell has 144 sites and one defect, 9.8 Å from its images. Its size is fixed, as are the atoms at its second boundary, 13.9 Å away. The perfect crystal's cell has 108 sites, and meshes that are about as dense. A learned potential proposed the defect's forms and the hops between them, some of several atoms at once, within about 4.5 Å of the boundary. An optimiser of ours then relaxed on r²SCAN's forces the forms that might be lowest, and the forms and saddles of the lowest routes, aiming at 0.03 eV/Å, on 6 k-points and with a Gaussian smearing of 0.25 eV. Those runs had no spin. Each relaxed hop was traced from end to end, in steps that move no atom by more than about 1 Å, so a short one may have no points but its ends and its top. No frequencies were calculated. Each energy is a single point on 24 k-points, with a search for lower electronic states, extrapolated from a smearing of 0.15 eV. There the program solves a few k-points and interpolates to the rest, and the search's trials take a coarser mesh. The other methods are such single points on r²SCAN's deciding structures, on 24 k-points, scaled to their own volume of Al: PBEsol (510 eV, lengths × 1.0048) and RPBE (510 eV, lengths × 1.0177). Lengths, charges and moments are r²SCAN's. A route is a chain of hops that carries O on without end, at least partly along the named direction, and its migration barrier is its highest point over that defect's lowest form. Each activation energy counts from the lowest state in its own cell, so where the boundary binds the mover it can have a higher one than the crystal and still carry more. An activation energy adds the cost of forming that defect from the lowest state of O in the same cell, with the host's atoms taken from or given to the perfect crystal. O was made to travel only as an interstitial.", "known_errors": "In random cases without a gap, a second search, twice as hard and on another potential, changed the easiest direction's value by 0.03 eV on average (2% of the mean value), and by over 0.1 eV in 4 of 32, and the other direction's by 0.02 eV on average (1% of the mean value), and by over 0.1 eV in 3 of 32. In tests, mostly of metals' grain boundaries, a new search in a cell of about twice the area changed the easiest direction's value by 0.15 eV on average (8% of the mean value), and by over 0.1 eV in 7 of 12, and the other direction's by 0.13 eV on average (6% of the mean value), and by over 0.1 eV in 3 of 11. One ordered boundary or interface at 0 K isn't a real one, which is more disordered and has many routes.", "lab_check": "This sort missed its lab check, of activation energies in metals. Differences between guests in one metal were off by 0.41 eV, or 148% of their measured size. Differences between metals' self-diffusion were off by 0.50 eV, or 54% of their measured size. Most guests' measurements are of the triple product, which includes segregation, and were compared with the route's top over the guest in the perfect crystal. The median of three of our higher-energy boundaries stood for a polycrystal. Each was taken in its easiest direction, though a real polycrystal needs the harder ones too.", "clean_boundary": {"method": "r²SCAN", "crystal": "fcc", "sigma": 3, "disorientation_deg": 60.0, "energy_J_m2": 0.067, "excess_volume_A": 0.03, "work_of_separation_J_m2": 1.82, "roomiest_hole_radius_A": 2.0, "roomiest_hole_radius_in_the_bulk_A": 2.0, "repeat_in_coincidence_cells": 1, "found_by": "A search of 4,520 trials on interatomic potentials, ranked by the learned PET-MAD, varied the grains' slide, the boundary's number of atoms and its repeat, at the crystal's composition. r²SCAN relaxed the lowest candidates, and this is the lowest of those that ended soundly, or the simplest that ties with it."}, "in_the_perfect_crystal": [{"defect": "O on a site", "searched": {"PET-MAD": {"starts": 5, "forms": 1}, "r²SCAN": {"forms": 1}}, "forms": [{"form": "A", "O": {"neighbours_A": {"Al": [1.79, 1.8, 1.8]}, "next_atom_beyond_those_A": 3.31, "Voronoi_volume_A3": 13.9, "from_the_nearest_Al_site_A": 1.72}, "over_the_lowest_form_eV": {"r²SCAN": 0.0}}], "lowest_form_over_the_lowest_state_of_O_here_eV": {"r²SCAN": 0.62, "PBEsol": 0.69, "RPBE": 0.5}}, {"defect": "O as an interstitial", "searched": {"PET-MAD": {"starts": 19, "forms": 1, "paths": 5}, "r²SCAN": {"forms": 1, "paths": 1}}, "forms": [{"form": "A", "O": {"neighbours_A": {"Al": [1.86, 1.86, 1.86, 1.87]}, "next_atom_beyond_those_A": 3.32, "Voronoi_volume_A3": 10.1}, "over_the_lowest_form_eV": {"r²SCAN": 0.0}}], "lowest_form_over_the_lowest_state_of_O_here_eV": {"r²SCAN": 0.0, "PBEsol": 0.0, "RPBE": 0.0}, "main_hops": [{"hop": 1, "between_forms": ["A", "A"], "atoms_that_move_A": [["O", 2.0]], "O_at_the_top": {"neighbours_A": {"Al": [1.8, 1.8, 2.08, 2.08]}, "next_atom_beyond_those_A": 2.84, "Voronoi_volume_A3": 9.9}, "top_over_its_two_ends_eV": {"r²SCAN": [1.24, 1.24]}, "top_over_the_lowest_form_eV": {"r²SCAN": 1.24}}], "lowest_route_in_any_direction": {"hops_in_a_repeat": 2, "repeat_A": 2.83, "highest_hop": 1, "migration_barrier_eV": {"r²SCAN": 1.24, "PBEsol": 1.04, "RPBE": 1.01}}}], "at_the_boundary": [{"defect": "O on a site", "searched": {"PET-MAD": {"starts": 10, "forms": 4}, "r²SCAN": {"forms": 1}}, "forms": [{"form": "A", "O": {"height_A": 0.43, "neighbours_A": {"Al": [1.79, 1.79, 1.84]}, "next_atom_beyond_those_A": 2.88, "Voronoi_volume_A3": 14.0, "from_the_nearest_Al_site_A": 1.66}, "over_the_lowest_form_eV": {"r²SCAN": 0.0}}]}, {"defect": "O as an interstitial", "searched": {"PET-MAD": {"starts": 44, "forms": 6, "paths": 53}, "r²SCAN": {"forms": 6, "paths": 5, "further_tops_looked_at": 7}}, "forms": [{"form": "A", "O": {"height_A": 1.71, "neighbours_A": {"Al": [1.87, 1.87, 1.87, 1.87]}, "next_atom_beyond_those_A": 3.32, "Voronoi_volume_A3": 10.2}, "over_the_lowest_form_eV": {"r²SCAN": 0.0}}, {"form": "B", "O": {"height_A": 4.05, "neighbours_A": {"Al": [1.86, 1.86, 1.86, 1.87]}, "next_atom_beyond_those_A": 3.32, "Voronoi_volume_A3": 10.1}, "over_the_lowest_form_eV": {"r²SCAN": 0.01}}, {"form": "C", "O": {"height_A": 0.46, "neighbours_A": {"Al": [1.86, 1.87, 1.87, 1.93]}, "next_atom_beyond_those_A": 2.95, "Voronoi_volume_A3": 10.1}, "over_the_lowest_form_eV": {"r²SCAN": 0.16}}], "lowest_form_over_the_lowest_state_of_O_here_eV": {"r²SCAN": 0.0, "PBEsol": 0.0, "RPBE": 0.0}, "main_hops": [{"hop": 1, "between_forms": ["C", "C"], "atoms_that_move_A": [["O", 2.84]], "O_at_the_top": {"height_A": 0.62, "neighbours_A": {"Al": [1.83, 1.84, 1.95, 2.05]}, "next_atom_beyond_those_A": 2.8, "Voronoi_volume_A3": 9.8}, "top": "A saddle that converged only to 0.16 eV/Å.", "top_over_its_two_ends_eV": {"r²SCAN": [0.81, 0.81]}, "top_over_the_lowest_form_eV": {"r²SCAN": 0.97}}], "lowest_route_along_[1-10]": {"hops_in_a_repeat": 1, "repeat_A": {"[1-10]": 2.82, "[11-2]": 0.0}, "highest_hop": 1, "migration_barrier_eV": {"r²SCAN": 0.97, "PBEsol": 0.78, "RPBE": 0.76}}, "lowest_route_along_[11-2]": {"hops_in_a_repeat": 1, "repeat_A": {"[1-10]": 1.41, "[11-2]": 2.45}, "highest_hop": 1, "migration_barrier_eV": {"r²SCAN": 0.97, "PBEsol": 0.78, "RPBE": 0.76}}}], "result": {"in the perfect crystal": {"carried_in_r²SCAN_by": "O as an interstitial", "activation_energy_eV": {"r²SCAN": 1.24, "PBEsol": 1.04, "RPBE": 1.01}}, "along [1-10]": {"carried_in_r²SCAN_by": "O as an interstitial", "activation_energy_eV": {"r²SCAN": 0.97, "PBEsol": 0.78, "RPBE": 0.76}}, "along [11-2]": {"carried_in_r²SCAN_by": "O as an interstitial", "activation_energy_eV": {"r²SCAN": 0.97, "PBEsol": 0.78, "RPBE": 0.76}}, "segregation_energy_eV_negative_if_bound": {"r²SCAN": 0.0, "PBEsol": 0.0, "RPBE": 0.0}, "easiest_top_over_the_lowest_state_in_the_perfect_crystal_eV": {"r²SCAN": 0.97, "PBEsol": 0.79, "RPBE": 0.76}, "easiest_direction_less_the_perfect_crystal_eV": {"r²SCAN": -0.26, "PBEsol": -0.25, "RPBE": -0.25}, "agreement": "The methods agree on the sign. In r²SCAN, PBEsol and RPBE the activation energy is lower along the boundary. They span 0.01 eV, or 4% of the largest.", "with_the_segregation_energy_counted": {"about": "That difference plus the segregation energy is the change in the activation energy of the flux of O, while it's dilute and in equilibrium with the perfect crystal. A strongly bound one soon fills its sites, and then gains less.", "easiest_direction_less_the_perfect_crystal_eV": {"r²SCAN": -0.27, "PBEsol": -0.25, "RPBE": -0.25}, "agreement": "The methods agree on the sign. In r²SCAN, PBEsol and RPBE that flux has a lower activation energy along the boundary. They span 0.02 eV, or 7% of the largest."}, "log10_rates": {"about": "The common logarithm of (kT/h) exp(−E/kT), per second, with that activation energy as E. The prefactor is assumed, and entropies and correlation are left out, so it may be off by a few powers of ten.", "at_100_C": {"easiest direction": {"r²SCAN": -0.2, "PBEsol": 2.4, "RPBE": 2.6, "spread": 2.8}, "perfect crystal": {"r²SCAN": -3.9, "PBEsol": -1.2, "RPBE": -0.8, "spread": 3.1}}, "at_400_C": {"easiest direction": {"r²SCAN": 5.9, "PBEsol": 7.3, "RPBE": 7.5, "spread": 1.6}, "perfect crystal": {"r²SCAN": 3.9, "PBEsol": 5.4, "RPBE": 5.6, "spread": 1.7}}}}, "structures": {"of": "O as an interstitial, at the boundary, relaxed in r²SCAN", "cell_A": [[8.4739, 4.8924, 0.0], [-8.4739, 4.8924, 0.0], [0.0, 0.0, 27.7267]], "boundary_at_z_A": 13.86, "symbols": "Al Al Al Al Al Al Al Al Al Al Al Al Al Al Al Al Al Al Al Al Al Al Al Al Al Al Al Al Al Al Al Al Al Al Al Al Al Al Al Al Al Al Al Al Al Al Al Al Al Al Al Al Al Al Al Al Al Al Al Al Al Al Al Al Al Al Al Al Al Al Al Al Al Al Al Al Al Al Al Al Al Al Al Al Al Al Al Al Al Al Al Al Al Al Al Al Al Al Al Al Al Al Al Al Al Al Al Al Al Al Al Al Al Al Al Al Al Al Al Al Al Al Al Al Al Al Al Al Al Al Al Al Al Al Al Al Al Al Al Al Al Al Al Al O", "lowest_form_A": [[-4.94, 6.12, 0.0], [-3.53, 3.67, 0.0], [-2.12, 6.12, 0.0], [-0.71, 8.56, 0.0], [-0.71, 3.67, 0.0], [0.71, 6.12, 0.0], [2.12, 8.56, 0.0], [0.71, 1.22, 0.0], [2.12, 3.67, 0.0], [3.53, 6.12, 0.0], [4.94, 3.67, 0.0], [6.36, 6.12, 0.0], [-3.53, 5.3, 2.32], [-3.53, 6.94, 4.61], [-4.94, 6.12, 6.92], [-3.53, 5.31, 9.23], [-3.5, 6.95, 11.54], [-4.91, 6.12, 13.89], [-3.52, 6.94, 16.21], [-3.52, 5.3, 18.51], [-4.94, 6.12, 20.81], [-3.53, 6.93, 23.12], [-3.53, 5.3, 25.41], [-2.12, 2.85, 2.32], [-2.11, 4.49, 4.61], [-3.53, 3.67, 6.92], [-2.14, 2.87, 9.22], [-2.13, 4.5, 11.54], [-3.52, 3.68, 13.88], [-2.11, 4.49, 16.2], [-2.12, 2.86, 18.52], [-3.53, 3.67, 20.82], [-2.12, 4.49, 23.12], [-2.12, 2.86, 25.41], [-0.7, 5.3, 2.32], [-0.7, 6.93, 4.62], [-2.11, 6.12, 6.92], [-0.71, 5.3, 9.23], [-0.7, 6.91, 11.54], [-2.11, 6.12, 13.88], [-0.7, 6.94, 16.21], [-0.7, 5.3, 18.51], [-2.11, 6.12, 20.82], [-0.7, 6.93, 23.12], [-0.7, 5.3, 25.41], [0.71, 7.75, 2.32], [0.71, 9.38, 4.62], [-0.7, 8.56, 6.92], [0.71, 7.72, 9.21], [0.71, 9.26, 11.5], [-0.71, 8.55, 13.89], [0.71, 9.37, 16.24], [0.71, 7.74, 18.52], [-0.7, 8.56, 20.82], [0.71, 9.38, 23.12], [0.71, 7.75, 25.41], [0.71, 2.85, 2.32], [0.71, 4.49, 4.61], [-0.7, 3.67, 6.92], [0.71, 2.87, 9.23], [0.71, 4.5, 11.53], [-0.7, 3.69, 13.89], [0.72, 4.5, 16.21], [0.71, 2.86, 18.52], [-0.7, 3.67, 20.82], [0.71, 4.49, 23.12], [0.7, 2.85, 25.41], [2.12, 5.3, 2.32], [2.12, 6.93, 4.61], [0.71, 6.11, 6.92], [2.13, 5.3, 9.23], [2.13, 6.91, 11.54], [0.72, 6.12, 13.88], [2.13, 6.94, 16.21], [2.12, 5.3, 18.51], [0.71, 6.12, 20.82], [2.12, 6.93, 23.12], [2.12, 5.3, 25.41], [3.53, 7.75, 2.32], [3.53, 9.38, 4.61], [2.12, 8.56, 6.92], [3.53, 7.74, 9.23], [3.55, 9.38, 11.53], [2.14, 8.55, 13.89], [3.55, 9.38, 16.21], [3.54, 7.75, 18.51], [2.12, 8.56, 20.82], [3.53, 9.38, 23.12], [3.53, 7.75, 25.41], [2.12, 0.41, 2.32], [2.12, 2.04, 4.62], [0.71, 1.22, 6.93], [2.13, 0.4, 9.23], [2.23, 2.1, 11.51], [0.72, 1.23, 14.02], [2.14, 2.05, 16.24], [2.13, 0.41, 18.52], [0.71, 1.23, 20.81], [2.12, 2.04, 23.12], [2.12, 0.41, 25.41], [3.53, 2.85, 2.32], [3.54, 4.49, 4.61], [2.13, 3.67, 6.92], [3.56, 2.87, 9.21], [3.56, 4.5, 11.54], [2.14, 3.69, 13.89], [3.54, 4.49, 16.21], [3.54, 2.86, 18.52], [2.12, 3.67, 20.81], [3.54, 4.48, 23.12], [3.53, 2.85, 25.41], [4.94, 5.3, 2.32], [4.95, 6.93, 4.62], [3.54, 6.12, 6.92], [4.95, 5.31, 9.23], [4.93, 6.94, 11.54], [3.54, 6.12, 13.88], [4.96, 6.93, 16.21], [4.95, 5.3, 18.51], [3.54, 6.12, 20.82], [4.95, 6.93, 23.12], [4.94, 5.3, 25.41], [6.36, 2.86, 2.32], [6.36, 4.49, 4.61], [4.95, 3.67, 6.92], [6.36, 2.85, 9.23], [6.36, 4.49, 11.54], [4.96, 3.68, 13.88], [6.36, 4.49, 16.21], [6.36, 2.86, 18.51], [4.95, 3.67, 20.82], [6.36, 4.49, 23.12], [6.36, 2.85, 25.41], [7.77, 5.3, 2.32], [7.77, 6.93, 4.62], [6.36, 6.12, 6.92], [7.76, 5.3, 9.23], [7.67, 6.99, 11.5], [6.34, 6.12, 13.89], [7.77, 6.94, 16.24], [7.77, 5.3, 18.52], [6.36, 6.12, 20.82], [7.77, 6.93, 23.12], [7.77, 5.3, 25.41], [0.72, 1.23, 12.15]], "top_of_the_easiest_route_A": [[-4.94, 6.12, 0.0], [-3.53, 3.67, 0.0], [-2.12, 6.12, 0.0], [-0.71, 8.56, 0.0], [-0.71, 3.67, 0.0], [0.71, 6.12, 0.0], [2.12, 8.56, 0.0], [0.71, 1.22, 0.0], [2.12, 3.67, 0.0], [3.53, 6.12, 0.0], [4.94, 3.67, 0.0], [6.36, 6.12, 0.0], [-3.56, 5.29, 2.31], [-3.57, 6.91, 4.61], [-5.0, 6.09, 6.91], [-3.61, 5.26, 9.22], [-3.63, 6.89, 11.53], [-4.96, 6.04, 13.86], [-3.4, 6.94, 16.21], [-3.44, 5.34, 18.51], [-4.87, 6.15, 20.82], [-3.49, 6.96, 23.12], [-3.5, 5.32, 25.42], [-2.14, 2.84, 2.32], [-2.15, 4.47, 4.61], [-3.59, 3.64, 6.91], [-2.2, 2.81, 9.22], [-2.23, 4.44, 11.5], [-3.58, 3.63, 13.87], [-1.99, 4.53, 16.17], [-2.02, 2.91, 18.49], [-3.45, 3.71, 20.83], [-2.07, 4.51, 23.12], [-2.09, 2.87, 25.41], [-0.73, 5.29, 2.32], [-0.74, 6.91, 4.61], [-2.18, 6.09, 6.91], [-0.79, 5.26, 9.2], [-0.84, 6.9, 11.46], [-2.18, 6.09, 13.84], [-0.59, 6.99, 16.2], [-0.62, 5.34, 18.51], [-2.04, 6.15, 20.82], [-0.66, 6.95, 23.12], [-0.68, 5.31, 25.41], [0.68, 7.73, 2.32], [0.67, 9.36, 4.61], [-0.76, 8.53, 6.91], [0.64, 7.7, 9.22], [0.62, 9.32, 11.53], [-0.78, 8.58, 13.86], [0.79, 9.48, 16.21], [0.77, 7.81, 18.55], [-0.64, 8.6, 20.82], [0.75, 9.4, 23.12], [0.73, 7.76, 25.41], [0.68, 2.84, 2.32], [0.67, 4.47, 4.61], [-0.76, 3.64, 6.91], [0.63, 2.81, 9.2], [0.59, 4.42, 11.47], [-0.82, 3.6, 13.76], [0.88, 4.58, 16.18], [0.79, 2.9, 18.51], [-0.64, 3.71, 20.82], [0.75, 4.51, 23.12], [0.73, 2.87, 25.41], [2.1, 5.29, 2.31], [2.09, 6.91, 4.61], [0.65, 6.08, 6.92], [2.04, 5.26, 9.22], [2.04, 6.88, 11.53], [0.5, 6.2, 13.71], [2.23, 7.11, 16.34], [2.2, 5.35, 18.5], [0.78, 6.15, 20.82], [2.16, 6.96, 23.12], [2.14, 5.31, 25.41], [3.51, 7.73, 2.32], [3.5, 9.36, 4.61], [2.06, 8.53, 6.91], [3.46, 7.7, 9.22], [3.44, 9.31, 11.54], [2.07, 8.52, 13.89], [3.64, 9.45, 16.22], [3.63, 7.81, 18.55], [2.19, 8.6, 20.83], [3.58, 9.4, 23.12], [3.56, 7.76, 25.41], [2.09, 0.39, 2.32], [2.08, 2.02, 4.61], [0.65, 1.19, 6.91], [2.05, 0.35, 9.21], [2.03, 1.94, 11.47], [0.66, 1.18, 13.84], [2.22, 2.11, 16.2], [2.2, 0.46, 18.51], [0.78, 1.27, 20.82], [2.16, 2.06, 23.12], [2.14, 0.42, 25.41], [3.5, 2.84, 2.32], [3.5, 4.47, 4.61], [2.06, 3.64, 6.92], [3.46, 2.82, 9.22], [3.45, 4.44, 11.53], [2.09, 3.45, 13.72], [3.75, 4.48, 16.34], [3.62, 2.88, 18.55], [2.19, 3.71, 20.82], [3.57, 4.51, 23.12], [3.56, 2.87, 25.41], [4.92, 5.29, 2.32], [4.91, 6.91, 4.61], [3.48, 6.09, 6.91], [4.87, 5.27, 9.22], [4.86, 6.88, 11.55], [3.44, 6.06, 13.97], [5.02, 6.97, 16.21], [5.05, 5.36, 18.55], [3.6, 6.15, 20.83], [4.99, 6.96, 23.12], [4.97, 5.32, 25.41], [6.33, 2.84, 2.32], [6.32, 4.46, 4.61], [4.88, 3.64, 6.91], [6.26, 2.82, 9.2], [6.25, 4.45, 11.54], [4.88, 3.65, 13.89], [6.48, 4.54, 16.22], [6.44, 2.89, 18.51], [5.02, 3.7, 20.83], [6.4, 4.51, 23.12], [6.38, 2.87, 25.41], [7.74, 5.29, 2.31], [7.73, 6.91, 4.61], [6.3, 6.08, 6.91], [7.69, 5.25, 9.22], [7.67, 6.86, 11.5], [6.3, 6.1, 13.87], [7.87, 7.02, 16.17], [7.85, 5.36, 18.51], [6.43, 6.16, 20.83], [7.81, 6.96, 23.12], [7.8, 5.31, 25.42], [1.71, 5.08, 14.49]]}, "run_times": ["search for forms and paths on the learned potential PET-MAD, 17 runs (108 to 145 atoms): 1 to 378 s each on 8 vCPUs (AMD EPYC, Intel Xeon).", "search for forms and paths on the learned potential PET-MAD (145 atoms): 926 s on 16 vCPUs (AMD EPYC).", "r²SCAN relaxations of forms, paths and saddles in the DFT code, 16 runs (108 to 145 atoms): 54 to 921 s each on 8 vCPUs (AMD EPYC).", "r²SCAN single point, with a search for lower electronic states, in the DFT code, 7 runs (108 to 145 atoms): 71 to 183 s each on 16 vCPUs (AMD EPYC).", "PBEsol stresses of the perfect crystal, for its lattice, in the DFT code (1 atoms): 4 s on 16 vCPUs (AMD EPYC).", "PBEsol single point, with a search for lower electronic states, in the DFT code, 4 runs (108 to 145 atoms): 12 to 20 s each on one H200.", "RPBE stresses of the perfect crystal, for its lattice, in the DFT code (1 atoms): 4 s on 16 vCPUs (AMD EPYC).", "RPBE single point, with a search for lower electronic states, in the DFT code, 4 runs (108 to 145 atoms): 12 to 18 s each on one H200.", "PBEsol single point, with a search for lower electronic states, in the DFT code (145 atoms): 17 s on one H100.", "RPBE single point, with a search for lower electronic states, in the DFT code (145 atoms): 17 s on one H100.", "PBEsol single point, with a search for lower electronic states, in the DFT code (144 atoms): 90 s on 16 vCPUs (AMD EPYC).", "RPBE single point, with a search for lower electronic states, in the DFT code (144 atoms): 93 s on 16 vCPUs (AMD EPYC).", "r²SCAN single point, with a search for lower electronic states, in the DFT code, 3 runs (108 to 109 atoms): 133 to 138 s each on 8 vCPUs (AMD EPYC).", "PBEsol single point, with a search for lower electronic states, in the DFT code, 3 runs (108 to 109 atoms): 65 to 68 s each on 8 vCPUs (AMD EPYC).", "RPBE single point, with a search for lower electronic states, in the DFT code, 3 runs (108 to 109 atoms): 69 to 82 s each on 8 vCPUs (AMD EPYC)."]}